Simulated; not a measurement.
{"material": "Pnma SrHfO₃(010) on Fm-3m GeTe(100)", "family": "junctions of semiconductors and insulators", "design": {"substrate": "GeTe Fm-3m", "film": "SrHfO3", "fit": 1}, "method": "One abrupt interface between two stoichiometric slabs in vacuum, at 0 K, with the film strained to the substrate. Indices are on the axes of each space group's standard setting. Each crystal was relaxed beforehand in r²SCAN+rVV10 in VASP. The learned potential PET-MAD ranked its faces and endings, and with D3 chose the arrangement, and but for magnetic metals and some other magnets set the film's thinning and inner displacements and each slab's far face, which DFT holds as they are. r²SCAN+rVV10 in our DFT code (PAW, 480 eV, dipole correction) relaxed up to 6 Å on each side of the interface, and the same atoms of each slab alone, for up to three pairs of endings. The values are those of the pair with the highest work of separation less the cost of its two cuts, which is the potential's less what the bare slabs gain in DFT. Band edges are those of the unstrained bulk crystals in HSE06, plus any spin–orbit shift from r²SCAN in VASP, lined up by the atoms' potentials in each slab's middle, and followed to the interface along any field there.", "check_against_measurements": {"summary": "The valence offsets were compared with published measurements on 103 pairs, whatever face was measured, and the conduction offsets on 40, many of them derived from measured gaps. They were 0.91 and 0.93 eV off (root mean square). Half of the valence offsets were within 0.38 eV, but 19 missed by over 1 eV, and the worst by 3.9 eV. Sorted afterwards, those with a face that is said to be made neutral by a partly filled plane, or with a warning of a field, did no better than predicting no change, and those with a gap of over 6 eV were about 1.2 eV off. The work and the dipole are unchecked. About a fifth of the library was added after this comparison: most of its magnets, ordered alloys and semimetals, every crystal of over 24 atoms, and those with Pr, Nd or a noble gas.", "properties": {"valence offset": {"bar": "missed, with a mean error in a change of 0.92 eV, against a bar of 0.35 and 1.76 for predicting no change", "least_change_taken_as_resolved": "0.95 eV"}, "conduction offset": {"bar": "missed, with a mean error in a change of 0.70 eV, against a bar of 0.35 and 1.42 for predicting no change", "least_change_taken_as_resolved": "0.95 eV"}}}, "known_limit": "Our DFT code often warns that a k-mesh, which is shifted off Γ, lacks the crystal's symmetry. For 107 bulk crystals with that warning, the HSE06 gaps were within 0.1 eV of VASP's. Its effect on the slabs is untested.", "warnings": ["Spin–orbit coupling may close or invert GeTe's gap, which these edges don't allow for, so they may be out by a few tenths of an eV.", "Nothing tests how far the two crystals would react in time, or whether this interface could be grown. Other faces, endings or oxygen contents can give very different values."], "caution": "Some of these results are doubtful; see the notes after them.", "substrate": {"formula": "GeTe", "space_group": "Fm-3m", "lattice_lengths_A": [5.945, 5.945, 5.945], "face": "(100)", "cells_in_the_ending": 1, "outer_planes_before_relaxing": "GeTe, GeTe at 3.0 Å", "on_the_relaxed_bare_face": "each element's outermost atom lies at a depth of 0.0 Å for Te and 0.2 Å for Ge", "hse06_gap_eV": 0.28, "r2scan_rvv10_gap_without_spin_orbit_coupling_eV": 0.12, "spin_orbit_coupling_included": true, "bare_ionisation_energy_eV": 4.32, "bare_electron_affinity_eV": 4.04}, "film": {"formula": "SrHfO3", "space_group": "Pnma", "lattice_lengths_A": [5.779, 8.146, 5.761], "face": "(010)", "cells_in_the_ending": 1, "outer_planes_before_relaxing": "Hf₂O₂, O₂ at 0.6 Å, Sr₂O₂ at 2.3 Å", "on_the_relaxed_bare_face": "each element's outermost atom lies at a depth of 0.0 Å for O, 0.2 Å for Hf and 2.0 Å for Sr", "note": "The lattice lengths are the unstrained crystal's, and the bare levels the strained film's.", "hse06_gap_eV": 5.74, "r2scan_rvv10_gap_without_spin_orbit_coupling_eV": 4.77, "spin_orbit_coupling_included": true, "bare_ionisation_energy_eV": 6.81, "bare_electron_affinity_eV": 1.07}, "fit": "1 cell of SrHfO₃(010) on 2 of GeTe(100), with [100] along [001], in 35.3 Å² and 82 atoms; the film is strained by +3.2% and +2.9% in the plane and −1.4% along its normal", "values": {"valence_offset_eV": -3.69, "conduction_offset_eV": 1.77, "work_of_separation_J_per_m2": 0.95, "shortest_distance_across_A": 1.95, "interface_dipole_eV": -1.2, "alignment": "straddling (type I), with the lower conduction edge in GeTe and the higher valence edge in GeTe"}, "standard_errors": {}, "definitions": {"valence_offset_eV": "The film's valence edge less the substrate's.", "conduction_offset_eV": "The film's conduction edge less the substrate's.", "work_of_separation_J_per_m2": "The energy to part the interface into two relaxed slabs, with the film still strained.", "shortest_distance_across_A": "The shortest distance between an atom of the substrate and one of the film.", "interface_dipole_eV": "How far joining raises the film's levels against the substrate's, from where a common vacuum level puts them."}, "search": ["the learned potential PET-MAD, with D3's dispersion, relaxed 32 placings of 2 pairs of endings, and has a work of separation of 0.92 J/m² for this one", "GeTe ends, before relaxing and in one cell of its face, in GeTe, GeTe at 3.0 Å", "SrHfO₃ ends, before relaxing and in one cell of its face, in Hf₂O₂, O₂ at 0.6 Å, Sr₂O₂ at 2.3 Å"], "other_endings": ["in the same DFT with SrHfO₃ ending in Sr₂O₂, Hf₂O₂ at 1.9 Å, O₂ at 2.3 Å, which ranks 0.10 J/m² behind: valence offset −3.92 eV, conduction offset +1.54 eV, dipole −2.64 eV and work of separation 0.86 J/m², with a bare ionisation energy of 5.60 eV for SrHfO₃ and O–Ge nearest across (its joined cell's furthest atom, of Ge, moved 1.35 Å; less sure, for a rearranged joined cell)"], "bonding": "shortest distance across 1.95 Å (O–Ge, the film's atom first); contacts within 1.17 times their covalent radii and 0.7 Å of both atoms' shortest: O–Ge 2.8 per nm² at 1.95 Å, Hf–Te 5.7 per nm² at 3.03–3.05 Å", "structure": {"cell_A": [[4.204, 4.204, 0.0], [-4.204, 4.204, 0.0], [0.0, 0.0, 56.0]], "symbols": "Ge Te Ge Te Ge Te Ge Te Ge Te Ge Te Ge Te Ge Te Ge Te Ge Te Ge Te Ge Te Ge Te Ge Te Ge Te Ge Te Sr Sr O O O O Hf Hf O O Sr Sr O O O O Hf Hf O O Sr Sr O O O O Hf Hf O O Sr Sr O O O O Hf Hf O O Sr Sr O O O O Hf Hf O O", "substrate_atoms": 32, "positions_from_the_learned_potential_A": [[2.1, 2.27, 7.27], [0.0, 8.29, 7.1], [-0.0, 0.09, 9.93], [-2.1, 6.2, 10.05], [2.1, 2.1, 13.07], [0.0, 0.0, 13.07], [0.0, 0.0, 16.05], [2.1, 2.1, 16.05], [2.1, 2.1, 19.02], [0.0, 0.0, 19.02], [0.0, 0.0, 21.99], [2.1, 2.1, 21.99], [-2.16, 6.16, 24.88], [0.01, 0.08, 24.94], [3.56, 4.37, 28.98], [2.09, 2.25, 27.93], [-2.1, 2.27, 7.27], [0.0, 4.08, 7.1], [-0.0, 4.3, 9.93], [2.1, 6.2, 10.05], [2.1, 6.31, 13.07], [0.0, 4.2, 13.07], [-0.0, 4.2, 16.05], [2.1, 6.31, 16.05], [2.1, 6.31, 19.02], [-0.0, 4.2, 19.02], [-0.0, 4.2, 21.99], [2.1, 6.31, 21.99], [2.15, 6.15, 24.88], [0.01, 4.27, 25.02], [-0.02, 4.04, 27.78], [-2.12, 2.28, 27.92], [0.28, 4.45, 48.71], [0.05, 0.47, 48.71], [2.24, 6.02, 48.9], [1.63, 2.44, 48.9], [-0.02, 6.77, 47.21], [-1.83, 4.38, 47.21], [2.13, 2.29, 46.96], [-2.11, 2.32, 46.96], [-0.03, 2.0, 46.64], [1.81, 4.36, 46.64], [-0.11, 4.26, 44.88], [4.07, 4.29, 44.88], [-2.36, 2.65, 44.91], [-1.76, 6.23, 44.91], [1.87, 4.37, 43.2], [-0.03, 2.06, 43.18], [-2.13, 2.27, 42.91], [2.08, 2.27, 42.91], [-1.92, 4.37, 42.61], [-0.02, 6.68, 42.63], [0.06, 4.48, 40.9], [0.08, 0.25, 40.9], [2.3, 6.1, 40.9], [1.72, 2.52, 40.9], [-0.02, 6.68, 39.17], [-1.92, 4.37, 39.18], [2.08, 2.27, 38.89], [-2.13, 2.27, 38.89], [-0.03, 2.06, 38.62], [1.87, 4.37, 38.6], [-0.11, 4.26, 36.88], [4.07, 4.29, 36.89], [-2.35, 2.64, 36.88], [-1.77, 6.22, 36.88], [1.92, 4.37, 35.23], [-0.02, 2.11, 35.08], [-2.17, 2.25, 34.9], [2.07, 2.24, 34.89], [-1.96, 4.37, 34.56], [-0.02, 6.64, 34.66], [0.0, 4.39, 32.84], [-0.12, 0.12, 32.8], [2.19, 6.03, 32.87], [1.98, 2.71, 32.88], [0.01, 6.37, 31.14], [-2.19, 4.37, 31.29], [2.04, 2.2, 30.96], [-2.14, 2.34, 30.96], [0.0, 2.4, 31.01], [2.44, 4.37, 30.58]], "relaxed_positions_A": [[2.1, 2.27, 7.27], [0.0, 8.29, 7.1], [-0.0, 0.09, 9.93], [-2.1, 6.2, 10.05], [2.1, 2.1, 13.07], [0.0, 0.0, 13.07], [0.0, 0.0, 16.05], [2.1, 2.1, 16.05], [2.1, 2.1, 19.02], [0.0, 0.0, 19.02], [0.0, 0.0, 21.99], [2.1, 2.1, 21.99], [-2.13, 6.13, 24.9], [0.02, 0.03, 24.93], [3.56, 4.36, 29.02], [2.11, 2.22, 27.92], [-2.1, 2.27, 7.27], [0.0, 4.08, 7.1], [-0.0, 4.3, 9.93], [2.1, 6.2, 10.05], [2.1, 6.31, 13.07], [0.0, 4.2, 13.07], [0.0, 4.2, 16.05], [2.1, 6.31, 16.05], [2.1, 6.31, 19.02], [0.0, 4.2, 19.02], [0.0, 4.2, 21.99], [2.1, 6.31, 21.99], [2.16, 6.11, 24.91], [0.02, 4.24, 25.02], [-0.01, 4.06, 27.81], [-2.11, 2.27, 27.9], [0.26, 4.43, 48.7], [0.03, 0.46, 48.7], [2.22, 6.01, 48.89], [1.61, 2.42, 48.89], [-0.04, 6.76, 47.2], [-1.85, 4.36, 47.2], [2.11, 2.28, 46.95], [-2.13, 2.31, 46.95], [-0.05, 1.99, 46.63], [1.79, 4.35, 46.63], [-0.13, 4.24, 44.87], [4.05, 4.27, 44.87], [-2.38, 2.63, 44.9], [-1.78, 6.21, 44.9], [1.85, 4.36, 43.19], [-0.05, 2.05, 43.17], [-2.15, 2.26, 42.9], [2.06, 2.26, 42.9], [-1.94, 4.36, 42.6], [-0.04, 6.67, 42.62], [0.04, 4.47, 40.89], [0.06, 0.24, 40.89], [2.28, 6.09, 40.89], [1.7, 2.51, 40.89], [-0.04, 6.67, 39.16], [-1.94, 4.36, 39.17], [2.06, 2.26, 38.88], [-2.15, 2.26, 38.88], [-0.05, 2.05, 38.6], [1.85, 4.36, 38.59], [-0.13, 4.24, 36.87], [4.05, 4.27, 36.88], [-2.37, 2.63, 36.87], [-1.79, 6.2, 36.87], [1.91, 4.36, 35.22], [-0.04, 2.11, 35.08], [-2.18, 2.23, 34.88], [2.05, 2.22, 34.88], [-1.99, 4.36, 34.55], [-0.04, 6.61, 34.66], [-0.01, 4.38, 32.83], [-0.13, 0.1, 32.81], [2.17, 6.02, 32.86], [1.96, 2.7, 32.87], [-0.01, 6.37, 31.14], [-2.19, 4.36, 31.3], [2.02, 2.19, 30.95], [-2.15, 2.32, 30.95], [-0.02, 2.38, 30.99], [2.4, 4.35, 30.58]], "largest_force_eV_per_A": 0.027}, "notes_on_the_results": {"warnings": ["In the slab of SrHfO₃, the elements' potentials have shifted from the bulk's by amounts that differ by 0.30 eV, and their mean places its edges.", "The joined cell has rearranged, moving an atom of Ge in GeTe by 1.3 Å, and another search could end elsewhere."]}, "run_times": ["structure search with the learned potential PET-MAD and D3 (82 atoms): 183 s on 16 vCPUs (AMD EPYC).", "r²SCAN+rVV10 potentials and edges of a bulk crystal in our DFT code, 2 runs (2 to 20 atoms): 3 to 13 s each on 16 vCPUs (AMD EPYC).", "HSE06 band edges of a bulk crystal in our DFT code (2 atoms): 5 s on 16 vCPUs (AMD EPYC).", "HSE06 band edges of a bulk crystal in our DFT code (20 atoms): 32 s on 60 vCPUs (AMD EPYC).", "r²SCAN+rVV10 relaxation of a slab in our DFT code, 5 runs (32 to 82 atoms): 83 to 556 s each on 16 vCPUs (AMD EPYC).", "r²SCAN+rVV10 single point of a slab in our DFT code, 5 runs (32 to 82 atoms): 16 to 176 s each on 16 vCPUs (AMD EPYC, Intel Xeon)."]}